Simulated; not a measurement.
{"series": "NH₂ replaced by Cl, on a rearranged form of α-cristobalite SiO₂(101) with NH₂", "what_changes": "the coverage", "about": "These values are gathered from the members' own records, and the series may have further members that aren't given here. A pair of members is compared in the methods that have both. The methods disagree on it if two put it in opposite orders, each by more than any stated margin, and it's otherwise too close to tell if one is within that margin. Signs are counted likewise. A percentage is null where the mean size is within the margin. Agreement between methods doesn't show that they're right.", "quantities": [{"quantity": "the mean energy of NH₂(surface) + HCl(g) → Cl(surface) + NH₃(g), in eV", "methods_and_checks": ["r²SCAN+rVV10, on the lowest structures that a search on learned potentials and DFT's relaxations found. A mean or a change counts from the starting surface. RPBE, rev-vdW-DF2 and HSE06 are single points on the r²SCAN+rVV10 structures and lattice, and of those only rev-vdW-DF2 has dispersion. The cell keeps the untreated lattice, so a modified layer can be strained. Energies have no zero-point, thermal or spin–orbit terms, and none is a barrier. These values haven't been checked against measurements. The starting surface is a rearranged form, which a search with nothing added found below the surface as it was first made."], "members": [{"member": "0.6 per nm², or 1/4 for each (1×1) cell of the unreconstructed face", "note": "The added atoms lie on the surface, and break none of its back bonds.", "r²SCAN+rVV10": -0.27, "RPBE": -0.31, "rev-vdW-DF2": -0.23, "HSE06": -0.26}, {"member": "1.2 per nm², or 1/2 for each (1×1) cell of the unreconstructed face", "note": "The added atoms lie on the surface, and break none of its back bonds.", "r²SCAN+rVV10": -0.31, "RPBE": -0.41, "rev-vdW-DF2": -0.28, "HSE06": -0.31}, {"member": "2.5 per nm², or 1 for each (1×1) cell of the unreconstructed face", "note": "The added atoms lie on the surface, and break none of its back bonds.", "r²SCAN+rVV10": -0.31, "RPBE": -0.36, "rev-vdW-DF2": -0.27, "HSE06": -0.3}, {"member": "3.7 per nm², or 3/2 for each (1×1) cell of the unreconstructed face", "note": "The added atoms lie on the surface, and break none of its back bonds.", "r²SCAN+rVV10": -0.29, "RPBE": -0.33, "rev-vdW-DF2": -0.26, "HSE06": -0.28}, {"member": "4.9 per nm², or 2 for each (1×1) cell of the unreconstructed face", "note": "The added atoms lie on the surface, and break none of its back bonds.", "r²SCAN+rVV10": -0.28, "RPBE": -0.32, "rev-vdW-DF2": -0.25, "HSE06": -0.27}], "agreement": {"margin": 0.03, "all methods": {"on_each_member's_sign": {"agree": 5, "disagree": 0}, "on_each_pair's_order": {"agree": 2, "disagree": 0, "too_close_to_tell": 8}}, "RPBE against r²SCAN+rVV10": {"on_each_member's_sign": {"agree": 5, "disagree": 0}, "on_each_pair's_order": {"agree": 2, "disagree": 0, "too_close_to_tell": 8}, "mean_difference": -0.054, "mean_absolute_difference_as_percent_of_the_mean_size": 18.5, "mean_absolute_difference_in_changes_between_members_as_percent_of_their_mean_size": null}, "rev-vdW-DF2 against r²SCAN+rVV10": {"on_each_member's_sign": {"agree": 5, "disagree": 0}, "on_each_pair's_order": {"agree": 2, "disagree": 0, "too_close_to_tell": 8}, "mean_difference": 0.034, "mean_absolute_difference_as_percent_of_the_mean_size": 11.6, "mean_absolute_difference_in_changes_between_members_as_percent_of_their_mean_size": null}, "HSE06 against r²SCAN+rVV10": {"on_each_member's_sign": {"agree": 5, "disagree": 0}, "on_each_pair's_order": {"agree": 2, "disagree": 0, "too_close_to_tell": 8}, "mean_difference": 0.008, "mean_absolute_difference_as_percent_of_the_mean_size": 2.7, "mean_absolute_difference_in_changes_between_members_as_percent_of_their_mean_size": null}}}, {"quantity": "the rise of the vacuum level over the slab's inside, in eV", "methods_and_checks": ["r²SCAN+rVV10, on the lowest structures that a search on learned potentials and DFT's relaxations found. A mean or a change counts from the starting surface. RPBE, rev-vdW-DF2 and HSE06 are single points on the r²SCAN+rVV10 structures and lattice, and of those only rev-vdW-DF2 has dispersion. The cell keeps the untreated lattice, so a modified layer can be strained. Energies have no zero-point, thermal or spin–orbit terms, and none is a barrier. These values haven't been checked against measurements. The starting surface is a rearranged form, which a search with nothing added found below the surface as it was first made."], "members": [{"member": "0.6 per nm², or 1/4 for each (1×1) cell of the unreconstructed face", "r²SCAN+rVV10": 0.28, "RPBE": 0.27, "rev-vdW-DF2": 0.27, "HSE06": 0.28}, {"member": "1.2 per nm², or 1/2 for each (1×1) cell of the unreconstructed face", "r²SCAN+rVV10": 0.67, "RPBE": 0.65, "rev-vdW-DF2": 0.65, "HSE06": 0.67}, {"member": "2.5 per nm², or 1 for each (1×1) cell of the unreconstructed face", "r²SCAN+rVV10": 1.24, "RPBE": 1.22, "rev-vdW-DF2": 1.21, "HSE06": 1.25}, {"member": "3.7 per nm², or 3/2 for each (1×1) cell of the unreconstructed face", "r²SCAN+rVV10": 1.72, "RPBE": 1.68, "rev-vdW-DF2": 1.67, "HSE06": 1.73}, {"member": "4.9 per nm², or 2 for each (1×1) cell of the unreconstructed face", "r²SCAN+rVV10": 2.12, "RPBE": 2.07, "rev-vdW-DF2": 2.05, "HSE06": 2.13}], "agreement": {"margin": 0.03, "all methods": {"on_each_member's_sign": {"agree": 5, "disagree": 0}, "on_each_pair's_order": {"agree": 10, "disagree": 0}}, "RPBE against r²SCAN+rVV10": {"on_each_member's_sign": {"agree": 5, "disagree": 0}, "on_each_pair's_order": {"agree": 10, "disagree": 0}, "mean_difference": -0.028, "mean_absolute_difference_as_percent_of_the_mean_size": 2.3, "mean_absolute_difference_in_changes_between_members_as_percent_of_their_mean_size": 2.1}, "rev-vdW-DF2 against r²SCAN+rVV10": {"on_each_member's_sign": {"agree": 5, "disagree": 0}, "on_each_pair's_order": {"agree": 10, "disagree": 0}, "mean_difference": -0.036, "mean_absolute_difference_as_percent_of_the_mean_size": 3.0, "mean_absolute_difference_in_changes_between_members_as_percent_of_their_mean_size": 3.2}, "HSE06 against r²SCAN+rVV10": {"on_each_member's_sign": {"agree": 5, "disagree": 0}, "on_each_pair's_order": {"agree": 10, "disagree": 0}, "mean_difference": 0.006, "mean_absolute_difference_as_percent_of_the_mean_size": 0.5, "mean_absolute_difference_in_changes_between_members_as_percent_of_their_mean_size": 0.6}}}, {"quantity": "the energy to take off SiCl₄(g), in eV", "methods_and_checks": ["r²SCAN+rVV10. Each value is one local removal from the lowest structure that a search found, with ligands from within 5 Å. What stays behind was only relaxed, so a value is an upper bound, and can jump by several eV between members with the atom that was within reach and how well its hole heals. All the methods share those structures, so their agreement doesn't make such a jump a trend in etching. None has been checked against a measurement. RPBE, rev-vdW-DF2 and HSE06 are single points on the r²SCAN+rVV10 structures and lattice, and of those only rev-vdW-DF2 has dispersion. The cell keeps the untreated lattice, so a modified layer can be strained. Energies have no zero-point, thermal or spin–orbit terms, and none is a barrier."], "members": [{"member": "3.7 per nm², or 3/2 for each (1×1) cell of the unreconstructed face", "note": "Bonds cut: 3 Si–O and 3 Si–Cl. It had 1 of its 4 ligands, and took 3 from other atoms.", "r²SCAN+rVV10": 13.42, "RPBE": 11.29, "rev-vdW-DF2": 12.47, "HSE06": 12.89}, {"member": "4.9 per nm², or 2 for each (1×1) cell of the unreconstructed face", "note": "Bonds cut: 3 Si–Cl and 3 Si–O. It had 1 of its 4 ligands, and took 3 from other atoms.", "r²SCAN+rVV10": 13.31, "RPBE": 11.17, "rev-vdW-DF2": 12.37, "HSE06": 12.77}], "agreement": {"margin": 0.03, "all methods": {"on_each_member's_sign": {"agree": 2, "disagree": 0}, "on_each_pair's_order": {"agree": 1, "disagree": 0}}, "RPBE against r²SCAN+rVV10": {"on_each_member's_sign": {"agree": 2, "disagree": 0}, "on_each_pair's_order": {"agree": 1, "disagree": 0}, "mean_difference": -2.14, "mean_absolute_difference_as_percent_of_the_mean_size": 16.0, "mean_absolute_difference_in_changes_between_members_as_percent_of_their_mean_size": 9.1}, "rev-vdW-DF2 against r²SCAN+rVV10": {"on_each_member's_sign": {"agree": 2, "disagree": 0}, "on_each_pair's_order": {"agree": 1, "disagree": 0}, "mean_difference": -0.945, "mean_absolute_difference_as_percent_of_the_mean_size": 7.1, "mean_absolute_difference_in_changes_between_members_as_percent_of_their_mean_size": 9.1}, "HSE06 against r²SCAN+rVV10": {"on_each_member's_sign": {"agree": 2, "disagree": 0}, "on_each_pair's_order": {"agree": 1, "disagree": 0}, "mean_difference": -0.535, "mean_absolute_difference_as_percent_of_the_mean_size": 4.0, "mean_absolute_difference_in_changes_between_members_as_percent_of_their_mean_size": 9.1}}}]}